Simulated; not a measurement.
{"material": "amorphous Si₆₅Y₃₅ oxide", "family": "silicate, aluminate and oxynitride glasses", "design": {"Al": 0, "Mg": 0, "Sr": 0, "La": 0, "Y": 35, "Sc": 0, "Ta": 0, "Ti": 0, "nitrogen": 0}, "nominal_atomic_percent": {"Si": 23.01, "Y": 12.39, "O": 64.6}, "method": "One small cell of this glass, which a learned potential quenched from the melt. r²SCAN in the DFT code relaxed the atoms without spin, in a cell whose volume the potential had set, and HSE06 was run on the result. A gap lies between a cell's highest filled and lowest empty levels at Γ, so tail and defect states count. The formation energy is from the elements' crystals and O₂ and N₂ molecules, with no correction. The quench is many orders of magnitude faster than any real melt's, and the glass has no hydrogen or pores, so a deposited film may be denser or lighter. This composition may crystallise or unmix when it is really melted.", "check_against_measurements": "None of these values has been checked against measurements.", "atoms_in_the_cell": {"O": 51, "Si": 18, "Y": 10}, "shows_crystalline_order": false, "formation_energy_ev_per_atom": -3.215, "r2scan_gap_ev": 4.649, "hse06_gap_ev": 5.771, "relaxation": {"converged": true, "steps": 6, "energy_change_ev": -0.102, "largest_force_left_ev_per_angstrom": 0.04}, "structure_from_the_learned_potential": {"cubic_cell_side_angstrom": 10.358, "positions_angstrom": {"O": [[7.054, 5.854, 7.963], [5.392, 3.394, 2.975], [0.746, 1.984, 8.136], [1.336, 2.36, 2.906], [0.229, 4.695, 2.444], [6.905, 3.823, 0.777], [3.479, 0.567, 5.139], [8.127, 9.945, 5.324], [1.564, 5.938, 10.169], [9.601, 0.359, 9.726], [1.901, 8.36, 2.264], [8.933, 5.891, 10.038], [8.022, 6.913, 5.63], [2.975, 5.936, 6.303], [8.133, 1.792, 6.558], [8.216, 4.432, 5.851], [8.568, 2.739, 8.931], [2.655, 4.013, 1.291], [10.235, 7.74, 3.997], [0.617, 4.93, 5.562], [2.967, 3.891, 9.073], [4.35, 8.004, 1.126], [9.857, 8.373, 1.328], [9.108, 1.82, 2.029], [6.385, 1.106, 4.004], [2.884, 3.42, 6.251], [4.653, 1.894, 10.128], [3.606, 8.044, 7.785], [6.751, 0.883, 8.638], [2.412, 8.78, 10.077], [4.281, 5.754, 10.082], [6.141, 3.091, 7.393], [2.792, 0.29, 8.214], [6.563, 7.2, 10.122], [7.697, 4.546, 3.138], [2.528, 4.577, 3.867], [0.007, 0.07, 6.329], [5.568, 9.178, 4.996], [0.184, 10.244, 2.99], [4.888, 9.643, 9.342], [1.117, 7.707, 7.198], [8.773, 7.838, 8.459], [0.337, 2.713, 0.087], [9.699, 1.824, 4.552], [5.682, 5.903, 1.933], [4.015, 9.584, 2.986], [3.045, 0.363, 1.151], [5.775, 5.189, 5.807], [2.998, 8.329, 5.23], [6.368, 0.404, 0.862], [7.449, 9.265, 2.928]], "Si": [[2.814, 4.973, 10.276], [7.817, 6.696, 9.174], [6.835, 9.9, 4.246], [5.63, 0.655, 9.786], [9.113, 0.847, 5.713], [5.239, 6.771, 0.639], [3.152, 9.091, 1.492], [3.395, 9.275, 8.85], [2.613, 7.527, 6.597], [3.989, 9.498, 4.623], [7.25, 5.663, 6.329], [7.353, 2.2, 7.945], [9.963, 1.846, 9.247], [1.669, 3.969, 2.624], [6.359, 4.436, 2.148], [10.3, 1.506, 3.048], [0.362, 8.6, 2.707], [2.184, 4.681, 5.482]], "Y": [[0.362, 7.597, 9.756], [8.442, 10.166, 1.224], [9.052, 3.99, 0.848], [9.411, 5.556, 4.243], [2.432, 1.879, 9.91], [4.514, 4.548, 7.597], [9.556, 8.293, 6.321], [1.967, 1.345, 6.461], [4.869, 1.346, 2.216], [6.653, 3.191, 4.904]]}}, "structure_relaxed_by_dft": {"cubic_cell_side_angstrom": 10.358, "positions_angstrom": {"O": [[7.058, 5.84, 7.963], [5.41, 3.397, 2.944], [0.761, 1.957, 8.146], [1.294, 2.356, 2.914], [0.234, 4.7, 2.461], [6.889, 3.862, 0.722], [3.49, 0.558, 5.148], [8.134, 9.948, 5.329], [1.571, 5.933, 10.195], [9.597, 0.353, 9.732], [1.912, 8.375, 2.305], [8.922, 5.914, 10.045], [8.048, 6.906, 5.666], [2.964, 5.946, 6.305], [8.122, 1.798, 6.556], [8.19, 4.434, 5.805], [8.568, 2.73, 8.93], [2.647, 3.993, 1.296], [10.251, 7.765, 4.036], [0.639, 4.899, 5.535], [2.965, 3.886, 9.085], [4.349, 8.014, 1.118], [9.873, 8.342, 1.353], [9.068, 1.82, 1.997], [6.375, 1.099, 4.011], [2.945, 3.446, 6.255], [4.651, 1.872, 10.105], [3.602, 8.023, 7.787], [6.745, 0.873, 8.62], [2.386, 8.786, 10.058], [4.273, 5.751, 10.083], [6.142, 3.109, 7.416], [2.815, 0.284, 8.206], [6.544, 7.189, 10.107], [7.71, 4.552, 3.086], [2.561, 4.533, 3.865], [0.029, 0.104, 6.285], [5.581, 9.172, 5.035], [0.14, 10.25, 2.97], [4.885, 9.622, 9.338], [1.107, 7.725, 7.176], [8.75, 7.862, 8.465], [0.33, 2.707, 0.092], [9.634, 1.85, 4.52], [5.671, 5.906, 1.939], [4.057, 9.575, 3.01], [3.073, 0.351, 1.164], [5.768, 5.211, 5.817], [2.998, 8.342, 5.24], [6.37, 0.392, 0.837], [7.43, 9.254, 2.947]], "Si": [[2.806, 4.959, 10.286], [7.813, 6.702, 9.165], [6.831, 9.895, 4.259], [5.627, 0.637, 9.768], [9.108, 0.863, 5.695], [5.233, 6.77, 0.643], [3.175, 9.099, 1.552], [3.391, 9.257, 8.849], [2.607, 7.537, 6.594], [4.014, 9.489, 4.644], [7.25, 5.66, 6.327], [7.354, 2.201, 7.95], [9.965, 1.842, 9.258], [1.664, 3.96, 2.634], [6.364, 4.438, 2.114], [10.251, 1.509, 3.028], [0.366, 8.605, 2.729], [2.209, 4.683, 5.475]], "Y": [[0.378, 7.597, 9.766], [8.442, 10.138, 1.224], [9.046, 4.005, 0.856], [9.416, 5.566, 4.239], [2.423, 1.852, 9.91], [4.542, 4.592, 7.641], [9.542, 8.332, 6.328], [1.998, 1.349, 6.466], [4.903, 1.328, 2.207], [6.623, 3.21, 4.876]]}}, "run_times": ["a learned potential's quench at 7 K/ps in LAMMPS, 4 melts to a run, 4 runs (401 to 404 atoms): 5,010 to 5,789 s each on 4 vCPUs (AMD EPYC).", "a learned potential's quench of 6 small cells in LAMMPS (79 atoms): 173 s on 4 vCPUs (AMD EPYC).", "r²SCAN relaxation, 6 runs (79 to 82 atoms): 19 to 78 s each on 16 vCPUs (AMD EPYC, Intel Xeon).", "r²SCAN single point, 6 runs (79 to 82 atoms): 6 to 10 s each on 16 vCPUs (AMD EPYC).", "HSE06 single point, 6 runs (79 to 82 atoms): 12 to 36 s each on 16 vCPUs (AMD EPYC)."]}